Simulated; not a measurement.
{"reaction": "Cu(Me-amd) + NH2 → Cu(CH3NC(CH2)NCH3) + NH3", "what": "Abstraction in the gas: NH2 takes H from C.", "abbreviations": {"Me-amd": "N,N'-dimethylacetamidinate, C4H9N2"}, "about": "One reaction of two uncharged molecules in the gas. The first is a precursor for atomic layer or chemical vapour deposition, a fragment of one or the product of its earlier exchanges, and the other a co-reactant, etchant, by-product or radical that it may meet. Such reactions run where doses overlap, and are only analogues of those on a surface. The reaction was listed by rule, so the same pair may react faster in another way, and its molecules may never have been made. Each is taken as a monomer, though some, such as BH3 and many of Al's, dimerise. Formulas show which atoms are joined, and no multiple bonds.", "method": {"program": "PySCF 2.15.1, in Gaussian basis sets with density fitting. Elements beyond Kr have scalar-relativistic core potentials, and lighter ones no relativity.", "search": "The learned potential OrbMol-v2 searched each molecule's shapes, conformers and spins. It sought the path from random guesses with the bonds half made, and by drawing the free molecules together, and followed each saddle down on both sides. Isomers of one complex are taken to interconvert freely.", "structures": "The lowest few forms of each molecule and the lowest path's saddles were relaxed in ωB97X-D3(BJ), in def2-TZVP with def2-SVP on C and H. So were that path's intermediates, and the reactants' complex and the deepest one where the potential binds them by over 34 kJ/mol, in one whole spin. That functional also gave the harmonic vibrations (by finite differences), the dipoles, the Mayer bond orders and the Hirshfeld charges, whose free atoms are spherical, spin-restricted Hartree–Fock ones.", "energies": "Single points on those structures in def2-TZVPD, with no counterpoise correction. ωB97M-V is the main method, and each molecule has the spin that is lowest in it. Open shells are unrestricted, and so is a singlet saddle, pair's complex or molecule with a partly filled d shell, where ωB97X-D3(BJ) finds that lower. Those states were tested for stability only in that functional, from which the others start. The d⁰ molecules of Cr, Ru and Os were tested too, unless a doubt says otherwise, but are taken as open shells only where all four functionals prefer that by 8 kJ/mol or more, since exact exchange favours it. Other singlet molecules are restricted and untested. r²SCAN has no exact exchange, and usually puts barriers too low. Spin–orbit coupling is left out, but for the levels of free O, OH and halogen atoms, which are from separate first-order PBE0 runs in our DFT code.", "CCSD(T)": "On restricted Hartree–Fock orbitals with a frozen core, in def2-TZVPP, plus MP2's change on going to def2-QZVPP. It isn't extrapolated to a complete basis. Transition metals' outer s and p shells, and the d shells of Ga to Br and In to I, are correlated in these valence bases with no counterpoise correction, which overbinds their saddles and complexes (by up to 26 kJ/mol, or 39%, in a few tests in MP2).", "thermal_terms": "Ideal gases at 1 bar, of rigid rotors with unscaled harmonic vibrations, each in one conformer. The entropy of modes under about 100 cm⁻¹ is damped by Grimme's formula. All the methods share these terms.", "rates": "Transition-state theory from the free reactants over each saddle, with Eckart's tunnelling. That is in series with their meeting, as hard spheres 5 Å across, and with the products' parting, by detailed balance with such a meeting (or for a single product, with its falling apart at kT/h). They're forward rates, in the limit of high pressure, with any complex in a steady state. An error of 10 kJ/mol changes one eightfold at 300 °C. The shared entropies' error can be tenfold too, and isn't in the spread."}, "known_errors": ["Against measurements on small molecules, ωB97M-V missed three of our five marks. Its reaction enthalpies are off by 7 kJ/mol on average (8%) in 27 cases with no transition metal, which passed, and by 20 (24%) in 14 with one, which missed. Its 16 rates of abstraction are off threefold on average, which passed. Its 12 other rates are off twentyfold, and their changes between like cases by 106%, which missed. The worst are its only two of transition metals: Ti(NMe2)4 with NH3 is ten million times too slow, for no known reason, and Fe(CO)4 with H2, which changes spin, 20,000 times too fast. Its 20 activation energies are off by 7 kJ/mol (42%), which missed. In that order CCSD(T), which lacks that Ti case, is off by 6%, 16%, elevenfold, eightfold and 21%. Four more cases have no calculated rate. Nearly all the rates are of silanes and germanes, and none is of Mo, W, Ru, Rh or Ir, nor of an exchange between centres, a silylation, an addition to an oxo or a transfer of O.", "In 47 random cases with a rate, most of them small, a separate search from other random starts gave one over ten times higher in 1 (2%), by 300,000 times, and over ten times lower in 2.", "DFT refines only the potential's lowest saddle for a stage, unless that fails. "], "molecules": {"Cu(Me-amd)": {"spin": "singlet", "reacting_bonds": ["C–H 1.10 Å, order 0.94"], "charges_e": ["Cu +0.38", "C -0.11"], "dipole_D": 0.59, "symmetry_number": 1}, "NH2": {"spin": "doublet", "dipole_D": 1.95, "symmetry_number": 2}, "Cu(CH3NC(CH2)NCH3)": {"spin": "doublet", "charges_e": ["Cu +0.38"], "dipole_D": 0.67, "symmetry_number": 2}, "NH3": {"spin": "singlet", "reacting_bonds": ["N–H 1.01 Å, order 1.00"], "charges_e": ["N -0.33"], "dipole_D": 1.7, "symmetry_number": 3}}, "reaction_enthalpy_at_298_K_kJ_mol": {"ωB97M-V": -42.5, "PW6B95-D3(BJ)": -45.9, "PBE0-D3(BJ)": -46.1, "r²SCAN-D4": -52.0, "CCSD(T)": -43.7, "range": "9.5 kJ/mol, 21% of their mean size", "signs": "agree"}, "of_which_zero_point_kJ_mol": 3.8, "reaction_entropy_at_298_K_J_mol_K": -7.5, "ωB97M-V_reaction_free_energy_at_1_bar_kJ_mol": {"100 °C": -39.9, "200 °C": -39.5, "300 °C": -39.3, "400 °C": -39.1}, "paths": [{"whole_spin": "doublet", "tries": 224, "path": "The lowest found. A lower one may exist.", "stages": [{"saddle_between": "the reactants' complex and the products' complex, by descents on the potential, whose saddle is like this one", "imaginary_mode_cm-1": "1504i", "enthalpy_over_the_free_reactants_at_298_K_kJ_mol": {"ωB97M-V": -11.2, "PW6B95-D3(BJ)": -17.7, "PBE0-D3(BJ)": -29.0, "r²SCAN-D4": -62.6, "range": "51.4 kJ/mol, 171% of their mean size", "signs": "agree"}, "of_which_zero_point_kJ_mol": 4.6, "entropy_at_298_K_J_mol_K": -186.5, "parting": ["C–H 1.47 Å, order 0.54"], "forming": ["N–H 1.37 Å, order 0.42"], "other_bonds_between_the_two": ["Cu–N 1.98 Å, order 0.61"], "charge_on_the_first_reactants_atoms_e": 0.19, "spin_on_them": 1.01, "structure_Å": "Cu 0.00 0.00 0.00; C -1.38 2.69 -0.31; H -0.71 3.41 0.17; H -2.04 2.25 0.46; H -2.03 3.23 -1.02; N -0.59 1.69 -1.00; C -1.26 0.69 -1.65; C -2.67 0.45 -1.49; H -3.31 1.33 -1.35; H -2.37 -0.17 -0.19; H -3.12 -0.28 -2.17; N -0.36 -0.27 -2.00; C -0.89 -1.53 -2.47; H -0.06 -2.20 -2.72; H -1.50 -1.38 -3.38; H -1.54 -2.02 -1.73; N -1.65 -0.64 0.89; H -1.79 -1.64 1.02; H -1.95 -0.20 1.75"}], "lowest_complexes_found": [{"what": "the reactants' complex", "enthalpy_over_the_free_reactants_at_298_K_kJ_mol": {"ωB97M-V": -229.5, "PW6B95-D3(BJ)": -235.2, "PBE0-D3(BJ)": -242.7, "r²SCAN-D4": -270.9, "range": "41.4 kJ/mol, 17% of their mean size", "signs": "agree"}, "entropy_at_298_K_J_mol_K": -148.8, "parting": ["C–H 1.10 Å, order 0.94"], "forming": ["N–H 6.16 Å, order 0.00"], "other_bonds_between_the_two": ["Cu–N 1.79 Å, order 1.09"], "charge_on_the_first_reactants_atoms_e": 0.24, "spin_on_them": 0.69}]}], "rates": {"°C": [100, 200, 300, 400], "log10_rate_constant_cm3_per_molecule_and_s": {"ωB97M-V": [-14.5, -14.6, -14.6, -14.6], "PW6B95-D3(BJ)": [-13.6, -13.9, -14.0, -14.1], "PBE0-D3(BJ)": [-12.1, -12.7, -13.0, -13.2], "r²SCAN-D4": [-9.2, -9.4, -10.0, -10.6], "range": [5.3, 5.2, 4.6, 4.0]}, "ωB97M-V_log10_chance_per_collision": [-5.3, -5.4, -5.5, -5.5], "ωB97M-V_limited_at_300_°C_by": "a saddle", "ωB97M-V_tunnelling_factor_at_the_highest_saddle": [1.0, 1.0, 1.0, 1.0]}, "doubts": ["Some of these results are doubtful; see the notes after them."], "notes_on_the_results": {"doubts": ["Its highest saddle lies below the free reactants in electronic energy, where transition-state theory overstates the rate. No barrier was sought on the way into the complex before it.", "At 100 °C and 1 bar a complex's free energy in ωB97M-V is 133 kJ/mol under both the free reactants' and the products'. So once collisions have cooled it the pair can be held there, and the products may come far more slowly than this rate, which counts only free reactants."]}, "run_times": ["search over shapes, conformers and spins, with the learned potential OrbMol-v2, 4 runs (3 to 16 atoms): 9 to 63 s each on 4 vCPUs (AMD EPYC).", "ωB97X-D3(BJ) relaxations and vibrations, and single points in four functionals, in PySCF, 2 runs (15 to 16 atoms): 1,085 to 1,630 s each on 8 vCPUs (AMD EPYC).", "ωB97X-D3(BJ) relaxations and vibrations, and single points in four functionals, in PySCF, 2 runs (3 to 4 atoms): 12 to 16 s each on 4 vCPUs (AMD EPYC).", "search for a reaction's path, with the learned potential OrbMol-v2, 2 runs (19 atoms): 241 to 469 s each on 16 vCPUs (AMD EPYC, Intel Xeon).", "ωB97X-D3(BJ) saddle search and vibrations, and single points in four functionals, in PySCF (19 atoms): 1,937 s on 8 vCPUs (AMD EPYC).", "ωB97X-D3(BJ) relaxation of a complex, its vibrations, and single points in four functionals, in PySCF (19 atoms): 2,272 s on 8 vCPUs (AMD EPYC).", "CCSD(T) in a triple-zeta basis, and MP2 in that and a quadruple-zeta one, in PySCF, 2 runs (15 to 16 atoms): 3,527 to 16,091 s each on 32 vCPUs (AMD EPYC, Intel Xeon).", "CCSD(T) in a triple-zeta basis, and MP2 in that and a quadruple-zeta one, in PySCF, 2 runs (3 to 4 atoms): 8 to 11 s each on 4 vCPUs (AMD EPYC)."]}